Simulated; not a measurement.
{"formula": "Rb3In3SnO8", "space_group": "R-3m", "property": "band gap", "method": {"name": "HSE06, without phonons or spin–orbit coupling, but for the values that name the coupling", "program": "dft", "known_error": "In our tests on 31 oxides and halides of Zn, Cd, Ga, In, Ge, Sn or Sb, HSE06's gap was nearly always narrower than the measured one, by 0.55 eV on average."}, "notes": ["The change that spin–orbit coupling makes to the gap is from HSE06 made self-consistent with it.", "Coordinates of k are in the reciprocal axes of the conventional cell."], "structure": {"cell": {"a": 6.56, "c": 19.626}, "sites": [["Rb", "9d", 0.5, 0, 0.5], ["In", "9e", 0.5, 0, 0], ["Sn", "3a", 0, 0, 0], ["O", "6c", 0, 0, 0.2773], ["O", "18h", 0.1585, 0.8415, 0.0557]], "relaxed_in": "r²SCAN", "starting_structure": "a guess, made by putting other elements into another crystal's structure, and relaxing or resizing it with learned potentials"}, "values": {"band_gap_eV": 3.72, "gap_type": "indirect", "valence_top_at": "zone-boundary point k = (0, 0, 1.5)", "conduction_bottom_at": "Γ", "least_direct_gap_eV": 3.84, "least_direct_gap_at": "Γ", "band_gap_with_spin_orbit_eV": 3.72, "least_direct_gap_with_spin_orbit_eV": 3.84}, "ground_state": {"method": "r²SCAN", "program": "dft", "energy_above_hull_meV_per_atom": 1, "band_gap_eV": 2.8, "band_gap_with_spin_orbit_eV": 2.8, "magnetic_order": "none"}, "run_times": {"this_property": ["HSE06 single point with band energies, 2 runs (15 atoms): 7 s (16 k-points, bands at 1 k-point) and 20 s (50 k-points, bands at 3 k-points) on 16 vCPUs (AMD EPYC).", "HSE06+SOC single point with band energies (15 atoms, 16 k-points, bands at 1 k-point): 42 s on 16 vCPUs (AMD EPYC).", "Together these used 18 vCPU-minutes."]}}